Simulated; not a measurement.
{"film": "amorphous Ga–Zn oxide (Ga:Zn = 1:5)", "defect": "one added Cl", "series": "Added Cl atoms in amorphous Ga–Zn oxide (Ga:Zn = 1:5), from site to site", "method": "Plane-wave PAW DFT in our DFT code, at the one k-point (¼, ¼, ¼) and at the film's own fixed lattice. r²SCAN found the structures, with the middle of a smooth cutoff at 330 eV in the searches and then at 540 eV. HSE06, DD-PBE0 and HISS are single points at those structures, at 510 eV. DD-PBE0 has 1/ε∞ = 0.288 of exact exchange, by the film's calculated ε∞, and HISS is a double range-separated hybrid. An even number of electrons was relaxed without spin, and then tested for a lower magnetic state in r²SCAN, but not in the hybrids. \"HSE06, relaxed\" is no single point, but has each structure converged again in HSE06. At each charge DFT relaxed starting structures about the site. Where a first round of those gave a form of the wanted sort, with an even number of electrons, a learned potential proposed more. The lowest form of that sort was taken, which needn't be the lowest in the cell. Where hops were searched, it then settled, step by step, into any lower minimum that it reaches with its charge kept, either over less than 0.2 eV or, if that minimum is no hop away, by a way no higher than its lowest hop. The film wasn't annealed about it. Only the ion Cl⁻ was searched, between the film's atoms or in the place of an O that it pushes out. The first starts lay within about 3.5 Å of the chosen O, and were followed wherever they relaxed to. A hop moves the defect by over 1.5 Å, or changes which anions are bonded to each other. It keeps its charge all the way, and in r²SCAN has a barrier back of at least 0.15 eV. Ways on which the charge leaves for a band weren't aimed at, and don't count. A move of under 2.5 Å counts only if the ion both loses a metal and gains one. Changing places with an O was hardly searched. A hop may only cross the void that it's in, and leaving that can take several times as much, so the lowest doesn't show how mobile it is. A hop's barrier is r²SCAN's highest saddle over the start, with no zero-point energy or correction for images. Where it has several, those within 0.1 eV of that one were tested too, and some lower ones, as where its prefactor is large. Its rate adds the waiting time over any of them that lengthens the wait by a quarter or more in some method. An untested one may still be the slowest. A rate is along that one way, and counts no time in any minimum but the start. A hop's end may fall further. A single hop may be undone, so these aren't the activation energies of diffusion. Climbing-image nudged elastic bands (NEBs) ran towards the likeliest neighbouring minima. A saddle was sought at each hump, and any that converged was relaxed down both sides, until saddles, or NEBs with no hump, joined the two ends, or a few rounds had run. The lowest hops found are given, with each sort of end in turn. Rates are from harmonic transition-state theory with quantum modes and no thermal expansion, times Skodje and Truhlar's tunnelling factor for a parabolic barrier. A prefactor is one saddle's rate divided by exp(−barrier/kT), so it includes the zero-point energy, which the barrier leaves out. Every method's rate has r²SCAN's prefactor, in which any other mode within 15 cm⁻¹ of zero counts as 15. The modes are the whole cell's, at the lower cutoff. Structures and charges are r²SCAN's. A way that was still unjoined after a few rounds of NEBs was dropped, unless those put it under every joined hop, in which case more were run. In, Ga and Zn count as bonded to O, F or N within 2.65, 2.35 and 2.5 Å, and to Cl within 0.35 more. Two anions are bonded within 2.1 Å, or 2.3 with Cl. A metal's count of O leaves out an added O₂. Its bond to O is broken or made if it passes that length by 0.15 Å on both sides.", "film's_making": "The film is modelled by 7 cubic, periodic and stoichiometric cells of 150 atoms, with no surface and no hydrogen of their own. A learned potential cooled each from a melt, at 30 K/ps from 1,900 to 700 K, at no pressure. Most compositions were cooled more slowly, but those like this one then tend to crystallise. 1 more of this film's cells was dropped for beginning to crystallise. r²SCAN relaxed the cells to zero pressure, though a cube keeps a shear stress of about 1 GPa, and aged them: it put a vacancy (neutral, and +2) or a proton at each O, or a hydride beside each metal atom, relaxed, undid that and relaxed again, and kept any form that was over 0.04 eV lower with no O–O or metal–metal bond. A wider search can still find lower ones. A sputtered or ALD film isn't made so, and its structure may differ.", "known_errors": "At 14 sites of seven such defects in two compositions, r²SCAN's search was repeated with about twice the starts and paths. Two, of F and Cl in an O's place, found lower starts and hadn't ended. Of the others' 14 lowest barriers, eight stayed within 0.05 eV, and six fell, by 3 to 23%, so a lower hop is often missed. Converged again in cells four times as large, in r²SCAN at the lower cutoff, 13 barriers moved by 0.06 eV (root mean square; 4% of their mean), and one of them by about 20%. Another, which moves 26 atoms, didn't converge there. At the same structures, 94 r²SCAN barriers, none of them O₂'s, differed in VASP by 0.05 eV (root mean square; 4% of their mean), and the oxide ion's by 9%. Against the RPA at the same structures, 131 barriers of F, Cl, N₂ and the oxide ion differed by 8% in r²SCAN, 4% in HSE06, 5% in DD-PBE0 and 14% in HISS (root mean squares, over their mean of 1.3 eV). These defects' prefactors weren't tested, and nor was the harmonic approximation.", "lab_check": "We know of no measured barrier or rate that is surely this defect's, so these values are unchecked.", "cell": {"atoms": "Ga12 Zn60 O78", "side_Å": 12.34, "film's_density_g/cm³": 5.27}, "site": "cell 5, site 117, an O that was chosen at random, apart from its cell's others", "charges": [{"charge": "−1", "start": {"it_is": "a chloride ion", "its_anions": [{"atom": "Cl", "its_metals_(and_how_many_O_each_has)": "Zn at 2.37 Å (4 O), Zn at 2.41 Å (4 O), Zn at 2.81 Å (4 O)", "Bader_charge_e": -0.67}]}, "search": "21 relaxations at neighbouring places, 24 NEBs and 21 saddles, some of which may be the same", "hops": [{"hop": "Cl moves to another place", "its_move_Å": 3.44, "its_metals": {"kept": "Zn", "lost": "Zn2", "gained": "Zn3"}, "saddles_on_the_way": 3, "film's_change": {"furthest_move": "Cl by 3.44 Å", "move_over_0.5_Å": "1 Cl, 5 Zn and 2 O", "bonds_broken": "2 Zn–O", "bonds_made": "5 Zn–O"}, "saddle": {"its_unstable_mode_moves_most": "Cl", "its_anions": [{"atom": "Cl", "its_metals_(and_how_many_O_each_has)": "Zn at 2.27 Å (4 O), Zn at 2.40 Å (4 O), Zn at 2.65 Å (4 O)", "Bader_charge_e": -0.67}], "atoms_within_3.5_Å_of_the_moving_Cl_xyz": "Cl 0.00 0.00 0.00; Zn -1.74 1.03 1.05; Zn -0.74 0.55 -2.21; Zn -0.22 -1.90 1.83; O -1.00 -0.16 2.56; O 2.68 -0.02 -0.74; Zn 1.82 -1.46 -1.76; O -2.27 1.56 -1.01; Ga 2.74 -0.47 1.08; O 0.39 -0.96 -2.84; O 0.54 2.10 -2.22; O 1.74 -1.70 2.04; O -0.73 -3.15 0.39; Zn 2.29 1.52 -1.77", "imaginary_wavenumber_cm⁻¹": 64}, "end": {"it_is": "a chloride ion", "its_anions": [{"atom": "Cl", "its_metals_(and_how_many_O_each_has)": "Zn at 2.36 Å (4 O), Zn at 2.70 Å (4 O), Zn at 2.77 Å (4 O), Zn at 2.82 Å (3 O)", "Bader_charge_e": -0.69}]}, "end_over_the_start_eV": {"r²SCAN": 0.4, "HSE06": 0.51, "DD-PBE0": 0.57, "HISS": 0.85, "HSE06, relaxed": 0.51}, "barrier_eV": {"r²SCAN": 0.92, "HSE06": 0.99, "DD-PBE0": 1.03, "HISS": 1.16, "HSE06, relaxed": 0.99}, "barrier's_range_across_methods": {"eV": 0.24, "percent_of_their_mean": 23}, "zero-point_change_eV": -0.05, "rates": {"100 °C": {"prefactor_THz": 3.6, "log10_of_the_rate_per_second": {"r²SCAN": 0.1, "HSE06": -0.8, "DD-PBE0": -1.4, "HISS": -3.1, "HSE06, relaxed": -0.9}, "range_in_decades": 3.2}, "250 °C": {"prefactor_THz": 2.9, "log10_of_the_rate_per_second": {"r²SCAN": 3.6, "HSE06": 2.9, "DD-PBE0": 2.5, "HISS": 1.3, "HSE06, relaxed": 2.9}, "range_in_decades": 2.3}, "400 °C": {"prefactor_THz": 2.7, "log10_of_the_rate_per_second": {"r²SCAN": 5.5, "HSE06": 5.0, "DD-PBE0": 4.7, "HISS": 3.7, "HSE06, relaxed": 5.0}, "range_in_decades": 1.8}}}, {"hop": "Cl moves to another place", "its_move_Å": 2.99, "its_metals": {"kept": "none", "lost": "Zn3", "gained": "Zn2"}, "saddles_on_the_way": 1, "film's_change": {"furthest_move": "Cl by 2.99 Å", "move_over_0.5_Å": "1 Cl and 2 O"}, "saddle": {"its_unstable_mode_moves_most": "Cl", "its_anions": [{"atom": "Cl", "its_metals_(and_how_many_O_each_has)": "Ga at 2.41 Å (4 O), Zn at 2.41 Å (3 O), Zn at 2.71 Å (4 O)", "Bader_charge_e": -0.69}], "atoms_within_3.5_Å_of_the_moving_Cl_xyz": "Cl 0.00 0.00 0.00; Ga 0.28 -2.21 0.92; Zn -0.19 -0.91 -2.23; O -0.25 -2.47 -0.99; Zn 0.08 0.65 2.63; Ga 0.83 2.61 0.18; O -0.44 2.24 1.55; O 0.58 -1.19 2.53; O 0.23 2.47 -1.53; Zn -1.58 2.03 -1.79; O -1.78 0.11 -2.62; O 2.55 1.93 0.33; O 1.35 -0.18 -3.19", "imaginary_wavenumber_cm⁻¹": 81}, "end": {"it_is": "a chloride ion", "its_anions": [{"atom": "Cl", "its_metals_(and_how_many_O_each_has)": "Zn at 2.40 Å (3 O), Zn at 2.84 Å (4 O)", "Bader_charge_e": -0.71}]}, "end_over_the_start_eV": {"r²SCAN": 0.8, "HSE06": 0.87, "DD-PBE0": 0.92, "HISS": 1.07, "HSE06, relaxed": 0.87}, "barrier_eV": {"r²SCAN": 1.2, "HSE06": 1.28, "DD-PBE0": 1.33, "HISS": 1.49, "HSE06, relaxed": 1.28}, "barrier's_range_across_methods": {"eV": 0.29, "percent_of_their_mean": 22}, "zero-point_change_eV": -0.04, "rates": {"100 °C": {"prefactor_THz": 9.7, "log10_of_the_rate_per_second": {"r²SCAN": -3.3, "HSE06": -4.3, "DD-PBE0": -5.0, "HISS": -7.1, "HSE06, relaxed": -4.3}, "range_in_decades": 3.9}, "250 °C": {"prefactor_THz": 8.2, "log10_of_the_rate_per_second": {"r²SCAN": 1.3, "HSE06": 0.6, "DD-PBE0": 0.1, "HISS": -1.4, "HSE06, relaxed": 0.6}, "range_in_decades": 2.8}, "400 °C": {"prefactor_THz": 7.6, "log10_of_the_rate_per_second": {"r²SCAN": 3.9, "HSE06": 3.3, "DD-PBE0": 2.9, "HISS": 1.7, "HSE06, relaxed": 3.3}, "range_in_decades": 2.1}}}], "barriers_of_the_other_hops_that_were_found,_in_r²SCAN_at_the_lower_cutoff_eV": [2.59, 3.11]}], "note_on_the_runs": "A run of rough relaxations has up to four, with the time of all and the steps of the longest.", "run_times": ["rough r²SCAN relaxations of a search, in our DFT code, 6 runs (151 atoms): 111 to 686 s each on 4 vCPUs (AMD EPYC, AMD EPYC 9755, Intel Xeon).", "rough r²SCAN bands, with their saddles and descents, in our DFT code, 24 runs (151 atoms): 125 to 3,350 s each on 4 vCPUs (AMD EPYC, AMD EPYC 9755, Intel Xeon).", "r²SCAN saddle search and single point, in our DFT code, 2 runs (151 atoms): 218 to 518 s each on 8 vCPUs (Intel Xeon).", "single points in HSE06, DD-PBE0, HISS, with the search for lower states, in our DFT code, 4 runs (151 atoms): 544 to 1,710 s each on 16 vCPUs (AMD EPYC, AMD EPYC 9755, Intel Xeon).", "HSE06 saddle search and single point, in our DFT code, 2 runs (151 atoms): 634 to 890 s each on 16 vCPUs (Intel Xeon, Intel Xeon 6975P-C).", "r²SCAN relaxation and single point, in our DFT code, 2 runs (151 atoms): 184 to 443 s each on 8 vCPUs (Intel Xeon).", "HSE06 relaxation and single point, in our DFT code, 2 runs (151 atoms): 493 to 549 s each on 16 vCPUs (AMD EPYC 9755, Intel Xeon 6975P-C).", "the whole cell's rough r²SCAN force constants, by finite differences, in our DFT code, 3 runs (151 atoms): 18,360 to 18,917 s each on 4 vCPUs (Intel Xeon)."]}